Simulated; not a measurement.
{"title": "Diffusion of Ge through ZrSi₂, as an interstitial", "series": ["Ge in silicides, between the sites", "Guests in ZrSi₂, between the sites"], "method": "Plane-wave PAW DFT in our DFT code, in a neutral periodic cell of the ideal crystal, of fixed size, at 0 K, with no zero-point energy or spin–orbit coupling. The learned potential PET-MAD-S 1.6 proposed starting structures, and gives none of the values. r²SCAN relaxed them with quicker settings: a 2×2×2 k-mesh, a smearing of 0.2 eV, coarser grids, larger cores for a host's late metals, and plane waves that fade out around 390 eV. r²SCAN's energies are single points at those structures, on a 5×5×5 mesh (interpolated from a coarser one) with that cutoff at 390 eV and a search for lower electronic and magnetic states, and are extrapolated from a smearing of 0.1 eV to none. PBEsol, RPBE and optB86b-vdW gave single points on the coarse mesh, with spin only where r²SCAN has moments and with those structures stretched to each one's own lattice, and take r²SCAN's correction for the mesh.", "search": "The potential found 16 forms and tried 98 paths between them. r²SCAN then made 22 relaxations, screened the saddles that could matter by single points, and made 11 climbing-image elastic bands, from bent starts. No saddle's vibrations were calculated. The search lets the guest push out a host atom that stays near, but adds no other defect to the ideal crystal. This is diffusion through the perfect lattice, while in a real film grain boundaries are often much faster.", "definitions": "The migration barrier is the highest saddle of the lowest path found on which the guest can travel without end, over the defect's lowest form. The highest saddle over the guest's own element is the solution energy plus the barrier. The guest comes from diamond-cubic Ge. A relaxation volume is by how much the defect would swell the crystal at a fixed shape (which the bulk modulus also assumes), and directions are on the conventional cell's three axes.", "known_errors": "Interstitials' barriers in compounds haven't been checked against measurements. In tests, a final mesh 1.6 times as dense moved 9 barriers by 0.01 eV on average (0.4% of their size, and 0.03 eV at most), and 21 vacancies' formation energies by 0.03 eV on average (1.4% of their size, and 0.13 eV at most). Cells of twice the size moved 14 barriers by 0.09 eV on average (3.0% of their size, and 0.39 eV at most), and 12 vacancies' formation energies by 0.07 eV on average (2.3% of their size, and 0.29 eV at most). VASP in our DFT code's place moved 7 barriers by 0.01 eV on average (0.3% of their size, and 0.02 eV at most), and 4 vacancies' formation energies by 0.01 eV on average (0.3% of their size, and 0.02 eV at most). The search can miss a lower path or form. Of 53 routes that a test searched again, twice as hard and with other potentials, 4 ended with a saddle or a resting form over 0.1 eV lower, and 2 with one that much higher, by up to 23% of the barrier. ", "host": {"name": "ZrSi₂", "structure": "ZrSi₂ type (C49)", "space_group": "Cmcm (63)", "r²SCAN lattice constants, Å": [3.688, 14.868, 3.666], "r²SCAN bulk modulus, GPa": 133, "supercell": "120 sites, at least 13.93 Å from their images", "formation energy, eV per atom": {"r²SCAN": -0.66, "PBEsol": -0.76, "RPBE": -0.63, "optB86b-vdW": -0.67}, "r²SCAN mean Bader charges, e": {"Zr": 1.44, "Si": -0.72}, "r²SCAN chemical potentials, in eV from the pure elements'": {"Zr-rich (where Si vacancies cost nothing)": {"Zr": -0.4, "Si": -0.79}, "Si-rich": {"Zr": -1.99, "Si": 0.0}}}, "values": {"migration barrier, eV": {"r²SCAN": 1.44, "PBEsol": 1.3, "RPBE": 1.29, "optB86b-vdW": 1.34}, "solution energy, eV": {"r²SCAN": 3.28, "PBEsol": 3.13, "RPBE": 3.19, "optB86b-vdW": 3.24}, "highest saddle over the guest's own element, eV": {"r²SCAN": 4.72, "PBEsol": 4.43, "RPBE": 4.48, "optB86b-vdW": 4.58}, "directions": "That barrier is for travel along [0 0 1] or any equivalent.", "migration barrier within the (0 1 0) plane or any equivalent, eV": {"r²SCAN": 1.56, "PBEsol": 1.48, "RPBE": 1.42, "optB86b-vdW": 1.46}, "migration barrier in all three dimensions (an upper bound), eV": {"r²SCAN": 4.24, "PBEsol": 4.14, "RPBE": 3.91, "optB86b-vdW": 3.89}, "agreement": "r²SCAN, PBEsol, RPBE and optB86b-vdW put the migration barrier from 1.29 to 1.44 eV, a spread of 10% of r²SCAN's value."}, "rates": {"about": "Each is log₁₀ of a rate in s⁻¹, as ν exp(−E/kT) with that functional's energy. ν is 3 THz, the frequency in a sine-shaped well of the limiting hop's r²SCAN height, length and mass. That leaves out the entropy and the number of equivalent hops, which can add two or more decades, and an error of 0.1 eV is 0.75 decades at 400 °C.", "one interstitial's passages over the highest saddle": {"100 °C": {"r²SCAN": -6.9, "PBEsol": -5.1, "RPBE": -4.9, "optB86b-vdW": -5.6}, "400 °C": {"r²SCAN": 1.7, "PBEsol": 2.7, "RPBE": 2.8, "optB86b-vdW": 2.4}, "800 °C": {"r²SCAN": 5.7, "PBEsol": 6.4, "RPBE": 6.4, "optB86b-vdW": 6.2}}}, "the lowest form, in r²SCAN": {"form": "The guest is on a site of Si, 0.05 Å from its centre. An atom of Si (4.2 Å from the guest) lies off the sites, 2.31 Å from an atom of Si.", "guest's nearest atoms' distances, Å": {"Si": [2.51, 2.62, 2.65, 2.66], "Zr": [2.81, 2.82, 2.86, 2.88]}, "guest's Bader charge, e": -0.63, "guest's Bader volume, Å³": 18.8, "guest's moment, μB": 0.0, "relaxation volume, Å³": 17.6, "atoms around the guest (x y z from it, Å)": "Si 1.94 0.04 -1.59; Si -1.86 -0.03 1.85; Si -1.89 -0.02 -1.86; Si 1.91 -0.02 1.85; Zr -1.83 2.13 -0.03; Zr 0.04 -2.16 1.81; Zr 0.06 -2.15 -1.89; Zr 1.90 2.17 0.01; Si 0.02 2.94 1.81; Si -1.80 -2.96 -0.04; Si 0.04 2.92 -1.87"}, "the highest saddle, in r²SCAN": {"on a hop in which": "the guest moves 2.13 Å, an atom of Si moves 2.04 Å and an atom of Si moves 2.04 Å", "guest's nearest atoms' distances, Å": {"Si": [2.5, 2.51, 2.75, 2.75], "Zr": [2.68, 2.69, 2.69, 2.69]}, "guest's Bader charge, e": -0.67, "guest's Bader volume, Å³": 18.0, "guest's moment, μB": 0.0, "relaxation volume, Å³": 17.7, "atoms around the guest (x y z from it, Å)": "Si 0.00 2.34 -0.90; Si 0.00 -2.34 0.91; Zr 1.90 -1.64 -0.94; Zr -1.90 1.64 0.95; Zr -1.90 -1.65 -0.94; Zr 1.90 1.64 0.95; Si 0.00 -0.65 -2.67; Si 0.00 0.65 2.67"}, "path": {"about": "Energies here are r²SCAN's with the quicker settings, over form A, which is the lowest with the final ones. These hops can be repeated without end, and each round advances the guest by 1.83 Å along [0 0 1] on average.", "forms": {"A": {"energy, eV": 0.0, "form": "The guest is on a site of Si, 0.05 Å from its centre. An atom of Si (4.2 Å from the guest) lies off the sites, 2.31 Å from an atom of Si."}, "B": {"energy, eV": 0.38, "form": "The guest is on a site of Si, 0.22 Å from its centre. An atom of Si (2.4 Å from the guest) lies off the sites, 2.3 Å from an atom of Si."}}, "hops": [{"from": "B", "to": "B", "in which": "the guest moves 2.13 Å, an atom of Si moves 2.04 Å and an atom of Si moves 2.04 Å", "top, eV": 1.4}]}, "run_times": ["r²SCAN relaxation of the perfect supercell, in our DFT code (120 atoms): 83 s on 16 vCPUs (AMD EPYC).", "r²SCAN single points at the full cutoff, on the fine mesh with a search for lower electronic states, and on the coarse mesh, in our DFT code, 7 runs (120 to 121 atoms): 27 to 34 s each on one H100.", "single points in PBEsol, RPBE, optB86b-vdW, in our DFT code, 2 runs (120 to 121 atoms): 9 to 27 s each on one H100.", "relaxations of a reference crystal or molecule in each functional, in our DFT code, 8 runs (2 to 8 atoms): 5 to 55 s each on 8 vCPUs (AMD EPYC).", "a search for forms and paths with the learned potential PET-MAD-S 1.6, which only proposes structures (121 atoms): 1,897 s on 8 vCPUs (AMD EPYC).", "a stretch of the search for the lowest path, which is many r²SCAN relaxations and elastic bands, in our DFT code (121 atoms): 421 s on one H100."]}